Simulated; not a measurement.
{"material": "F-43m GaAs(110) on P-4m2 AlInAs₂(100) [zincblende (110)]", "family": "junctions of semiconductors and insulators", "design": {"substrate": "AlInAs2", "film": "GaAs", "fit": 1}, "method": "One abrupt interface between two stoichiometric slabs in vacuum, at 0 K, with the film strained to the substrate. Indices are on the axes of each space group's standard setting. Each crystal was relaxed beforehand in r²SCAN+rVV10 in VASP. The learned potential PET-MAD ranked its faces and endings, and with D3 chose the arrangement, and but for magnetic metals and some other magnets set the film's thinning and inner displacements and each slab's far face, which DFT holds as they are. r²SCAN+rVV10 in our DFT code (PAW, 480 eV, dipole correction) relaxed up to 6 Å on each side of the interface, and the same atoms of each slab alone, for up to three pairs of endings. The values are those of the pair with the highest work of separation less the cost of its two cuts, which is the potential's less what the bare slabs gain in DFT. Band edges are those of the unstrained bulk crystals in HSE06, plus any spin–orbit shift from r²SCAN in VASP, lined up by the atoms' potentials in each slab's middle, and followed to the interface along any field there.", "check_against_measurements": {"summary": "The valence offsets were compared with published measurements on 103 pairs, whatever face was measured, and the conduction offsets on 40, many of them derived from measured gaps. They were 0.91 and 0.93 eV off (root mean square). Half of the valence offsets were within 0.38 eV, but 19 missed by over 1 eV, and the worst by 3.9 eV. Sorted afterwards, those with a face that is said to be made neutral by a partly filled plane, or with a warning of a field, did no better than predicting no change, and those with a gap of over 6 eV were about 1.2 eV off. The work and the dipole are unchecked. About a fifth of the library was added after this comparison: most of its magnets, ordered alloys and semimetals, every crystal of over 24 atoms, and those with Pr, Nd or a noble gas.", "properties": {"valence offset": {"bar": "missed, with a mean error in a change of 0.92 eV, against a bar of 0.35 and 1.76 for predicting no change", "least_change_taken_as_resolved": "0.95 eV"}, "conduction offset": {"bar": "missed, with a mean error in a change of 0.70 eV, against a bar of 0.35 and 1.42 for predicting no change", "least_change_taken_as_resolved": "0.95 eV"}}}, "known_limit": "Our DFT code often warns that a k-mesh, which is shifted off Γ, lacks the crystal's symmetry. For 107 bulk crystals with that warning, the HSE06 gaps were within 0.1 eV of VASP's. Its effect on the slabs is untested.", "warnings": ["Under this face, AlInAs₂'s ordered cell has planes with unlike shares of In and Al, where a random alloy's are alike. So its bare levels and the values belong to this ordering and ending, and needn't be the alloy's.", "AlInAs₂ is a small ordered cell, which stands for a crystal whose mixed atoms are usually disordered. Its gap and band edges may differ from a random one's by a few tenths of an eV.", "Nothing tests how far the two crystals would react in time, or whether this interface could be grown. Other faces, endings or oxygen contents can give very different values."], "substrate": {"formula": "AlInAs2", "space_group": "P-4m2", "lattice_lengths_A": [4.14, 4.14, 5.898], "face": "(100)", "cells_in_the_ending": 1, "outer_planes_before_relaxing": "AlAs, InAs at 2.1 Å", "on_the_relaxed_bare_face": "each element's outermost atom lies at a depth of 0.0 Å for As, 0.8 Å for Al and 2.2 Å for In", "hse06_gap_eV": 1.4, "r2scan_rvv10_gap_without_spin_orbit_coupling_eV": 1.22, "spin_orbit_coupling_included": true, "bare_ionisation_energy_eV": 5.45, "bare_electron_affinity_eV": 4.05}, "film": {"formula": "GaAs", "space_group": "F-43m", "lattice_lengths_A": [5.65, 5.65, 5.65], "face": "(110)", "cells_in_the_ending": 1, "outer_planes_before_relaxing": "GaAs, GaAs at 2.0 Å", "on_the_relaxed_bare_face": "each element's outermost atom lies at a depth of 0.0 Å for As and 0.7 Å for Ga", "note": "The lattice lengths are the unstrained crystal's, and the bare levels the strained film's.", "hse06_gap_eV": 1.31, "r2scan_rvv10_gap_without_spin_orbit_coupling_eV": 1.02, "spin_orbit_coupling_included": true, "bare_ionisation_energy_eV": 5.28, "bare_electron_affinity_eV": 3.97}, "fit": "1 cell of GaAs(110) on 1 of AlInAs₂(100), with [1-10] along [010], in 24.4 Å² and 48 atoms; the film is strained by +4.4% and +3.6% in the plane and −1.8% along its normal", "values": {"valence_offset_eV": 0.18, "conduction_offset_eV": 0.09, "work_of_separation_J_per_m2": 1.74, "shortest_distance_across_A": 2.46, "interface_dipole_eV": 0.01, "alignment": "between types I and II, as the two conduction edges are nearly level"}, "standard_errors": {}, "definitions": {"valence_offset_eV": "The film's valence edge less the substrate's.", "conduction_offset_eV": "The film's conduction edge less the substrate's.", "work_of_separation_J_per_m2": "The energy to part the interface into two relaxed slabs, with the film still strained.", "shortest_distance_across_A": "The shortest distance between an atom of the substrate and one of the film.", "interface_dipole_eV": "How far joining raises the film's levels against the substrate's, from where a common vacuum level puts them."}, "search": ["the learned potential PET-MAD, with D3's dispersion, relaxed 32 placings of 2 pairs of endings, and has a work of separation of 1.71 J/m² for this one", "AlInAs₂ ends, before relaxing and in one cell of its face, in AlAs, InAs at 2.1 Å", "GaAs ends, before relaxing and in one cell of its face, in GaAs, GaAs at 2.0 Å", "AlInAs₂'s indices are on its ordered cell's axes, and its (100) is the (110) face of its parent zincblende"], "other_endings": ["in the same DFT with AlInAs₂ ending in InAs, AlAs at 2.1 Å, which ranks 0.19 J/m² behind: valence offset +0.16 eV, conduction offset +0.07 eV, dipole +0.13 eV and work of separation 1.55 J/m², with a bare ionisation energy of 5.31 eV for AlInAs₂ and Ga–As nearest across (its joined cell's furthest atom, of As, moved 0.07 Å)"], "bonding": "shortest distance across 2.46 Å (Ga–As, the film's atom first); contacts within 1.17 times their covalent radii and 0.7 Å of both atoms' shortest: Ga–As 4.1 per nm² at 2.46 Å, As–Al 4.1 per nm² at 2.47 Å", "structure": {"cell_A": [[4.14, 0.0, 0.0], [0.0, 5.898, 0.0], [0.0, 0.0, 60.48]], "symbols": "In As Al As In As Al As In As Al As In As Al As In As Al As In As Al As Ga As Ga As Ga As Ga As Ga As Ga As Ga As Ga As Ga As Ga As Ga As Ga As", "substrate_atoms": 24, "positions_from_the_learned_potential_A": [[4.14, 5.46, 7.58], [2.07, 4.08, 6.92], [2.07, 2.95, 9.11], [0.0, 1.6, 9.17], [0.0, 5.88, 11.27], [2.07, 4.27, 11.23], [2.07, 2.95, 13.31], [0.0, 1.6, 13.31], [0.0, 0.0, 15.38], [2.07, 4.3, 15.38], [2.07, 2.95, 17.45], [0.0, 1.6, 17.45], [0.0, 0.0, 19.52], [2.07, 4.3, 19.52], [2.07, 2.95, 21.59], [0.0, 1.6, 21.59], [0.0, 0.0, 23.66], [2.07, 4.3, 23.66], [2.07, 2.94, 25.71], [4.14, 1.6, 25.74], [4.14, 0.01, 27.82], [2.07, 4.29, 27.77], [2.06, 2.98, 29.85], [4.13, 1.59, 29.92], [2.06, 2.61, 52.91], [4.14, 1.43, 53.56], [0.0, 0.08, 51.48], [2.07, 4.54, 51.41], [2.07, 3.01, 49.44], [4.14, 1.55, 49.46], [4.13, 0.07, 47.49], [2.07, 4.52, 47.49], [2.06, 3.02, 45.53], [4.14, 1.57, 45.53], [4.13, 0.07, 43.57], [2.07, 4.52, 43.57], [2.06, 3.02, 41.61], [4.14, 1.57, 41.61], [4.13, 0.07, 39.65], [2.07, 4.52, 39.64], [2.06, 3.02, 37.68], [4.14, 1.57, 37.68], [4.14, 0.07, 35.73], [2.07, 4.52, 35.72], [2.07, 3.02, 33.75], [4.14, 1.58, 33.78], [4.14, 0.06, 31.84], [2.07, 4.52, 31.78]], "relaxed_positions_A": [[4.14, 5.46, 7.58], [2.07, 4.08, 6.92], [2.07, 2.95, 9.11], [0.0, 1.6, 9.17], [0.0, 5.88, 11.27], [2.07, 4.27, 11.23], [2.07, 2.95, 13.31], [0.0, 1.6, 13.31], [0.0, 0.0, 15.38], [2.07, 4.3, 15.38], [2.07, 2.95, 17.45], [0.0, 1.6, 17.45], [0.0, 0.0, 19.52], [2.07, 4.3, 19.52], [2.07, 2.95, 21.59], [0.0, 1.6, 21.59], [0.0, 0.0, 23.66], [2.07, 4.3, 23.66], [2.07, 2.94, 25.71], [4.14, 1.6, 25.74], [4.14, 0.01, 27.82], [2.07, 4.29, 27.77], [2.06, 2.98, 29.85], [4.13, 1.59, 29.92], [2.06, 2.61, 52.91], [4.14, 1.43, 53.56], [0.0, 0.08, 51.48], [2.07, 4.54, 51.41], [2.07, 3.01, 49.44], [4.14, 1.55, 49.46], [4.13, 0.07, 47.49], [2.07, 4.52, 47.49], [2.06, 3.02, 45.53], [4.14, 1.57, 45.53], [4.13, 0.07, 43.57], [2.07, 4.52, 43.57], [2.06, 3.02, 41.61], [4.14, 1.57, 41.61], [4.13, 0.07, 39.65], [2.07, 4.52, 39.64], [2.06, 3.02, 37.68], [4.14, 1.57, 37.68], [4.14, 0.07, 35.73], [2.07, 4.52, 35.72], [2.07, 3.02, 33.75], [4.14, 1.58, 33.78], [4.14, 0.06, 31.84], [2.07, 4.52, 31.78]], "largest_force_eV_per_A": 0.078}, "run_times": ["structure search with the learned potential PET-MAD and D3 (48 atoms): 104 s on 16 vCPUs (AMD EPYC).", "r²SCAN+rVV10 potentials and edges of a bulk crystal in our DFT code, 2 runs (2 to 4 atoms): 4 to 9 s each on 16 vCPUs (AMD EPYC, Intel Xeon).", "HSE06 band edges of a bulk crystal in our DFT code, 2 runs (2 to 4 atoms): 7 to 11 s each on 16 vCPUs (AMD EPYC, Intel Xeon).", "r²SCAN+rVV10 relaxation of a slab in our DFT code, 5 runs (24 to 48 atoms): 32 to 155 s each on 16 vCPUs (AMD EPYC, Intel Xeon).", "r²SCAN+rVV10 single point of a slab in our DFT code, 5 runs (24 to 48 atoms): 23 to 95 s each on 16 vCPUs (AMD EPYC, Intel Xeon)."]}